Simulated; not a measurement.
{"property": "cleavage with guests", "host": "NiAl", "host_structure": "B2", "plane": "(1 1 0)", "guest": "V on Ni sites", "coverage": "2.16 per nm², which is 1 in 4 of the plane's own cells", "series": ["The cleavage of B2 NiAl on (1 1 0), with guests on Ni sites, 1 in 4 cells", "The cleavage of B2 NiAl on (1 1 0), with V on Ni sites"], "definition": "The guests lie in an ordered sheet at the cut. The work of separation is the energy to part the crystal at a cut, per unit area, and so is the sum of the two new faces' energies. The rigid one moves the two sides apart with no atom relaxed, and the traction is its slope with the opening. The relaxed work's change for each guest is the guest's energy on the new face less that in the crystal, which is the segregation energy in Rice and Wang's theory of embrittlement. A negative one weakens the crystal. The number of guests is fixed, as in a fast fracture, and every cell is neutral. The relaxed work takes them from their lowest form in the crystal to their lowest on a face, and the rigid one parts the crystal as it has relaxed around them. The rigid values are those of one cut. The cut one layer further along, or one that leaves the guests on the other half, can be weaker. Other defects of the same atoms in the crystal, such as an interstitial guest beside a vacancy, weren't searched, and may be lower. The z axis is the plane's normal, so a slab's upper face is (1 1 0).", "method": "r²SCAN in VASP 6.6.1 (a patched build), on 56 sites that are 14.2 Å thick, in a cell of 7.01 × 7.01 Å at 71°, with about 12.5 Å of vacuum once they're apart. The learned potential PET-MAD ranked the plane's cuts, of which r²SCAN's lowest was taken, and searched the clean faces for a reconstruction in this cell. It then relaxed the guest from the faces' outermost Ni sites, and from each sort of Ni site in the crystal, in 22 relaxations. r²SCAN relaxed the lowest forms, and every value and structure here is DFT's. In the crystal the plane's lattice and the cell's lean were held, and its height relaxed on the coarser mesh, so the traction at no opening isn't quite zero. The guest started from 6 and 2 μB, which VASP spreads over all its valence electrons, so that its d shell gets under half. In the guest's relaxations, the host's own atoms were given moments only on a face whose clean form has some. Proposed forms in which a layer peels off were left out, since in a metastable crystal they begin another phase. So were clean faces on which the search's heat or hard shakes had put an atom on another element's site, or sunk one metal below another, which takes diffusion. The slab's middle, with 8 of its atoms, was held as in the crystal. The rest was relaxed on 15 k-points, and the energy is on 36 k-points, with Methfessel–Paxton smearing of 0.2 eV and, where its faces differ, a dipole correction. A relaxation had that only if the slab has a gap and its two vacuum levels differ by over 1 eV. The closed cell has the same points in the plane, and its cut was opened by lengthening its third vector, with fewer points along that as it opens, which can move the curve's tail by up to 3% of the work. All values are from plane waves to 600 eV and the PAW datasets Ni_sv_GW, Al and V_sv_GW. Stresses were corrected for the basis's Pulay stress. Moments, parallel on each face, were tried on any d elements among the atoms that lose bonds. A magnetic state is given if it's over 4 meV lower, so where moments are just setting in, a traction can be too high by a few per cent of the peak. PBEsol, RPBE and r²SCAN+rVV10 repeated the key energies, and the traction at r²SCAN's peak, as single points on its structures, strained to their own lattices, but for r²SCAN+rVV10, which is on r²SCAN's. The other functionals had the starting moments of r²SCAN's magnetic states, and tried no others. Bader's charges are from critic2. Neighbours are listed out to 3.02 Å, or to 1.22 times the nearest one's distance if that is more, and gaps are those on the k-mesh. There is no spin–orbit coupling, zero-point motion or temperature.", "known_errors": "Values of this sort haven't been checked against measurements. In a few tests, a finer k-mesh, a thicker slab or single points in a second code, our DFT code, moved a guest's change in the relaxed work by about 0.01 eV, or under 1% of its cell's work. A harder search of 9 random cases moved none by over 0.01 eV. Those forms are included, but a face, or a guest on a site, may have a lower one too. The changes in the rigid work and the traction depend far more on the guest's form, and on how it lies to the cut: with N in AlN, two equally low forms give the first as 0.0 and −1.0 eV. ", "change_in_the_relaxed_work_eV_per_guest": {"r2SCAN": -0.36, "PBEsol": -0.27, "RPBE": -0.26, "r2SCAN+rVV10": -0.36}, "agreement_on_that_change": "The methods agree on the sign. They span 0.1 eV, or 32% of their mean size.", "change_in_the_relaxed_work_percent": {"r2SCAN": -3.5, "PBEsol": -2.5, "RPBE": -3.0, "r2SCAN+rVV10": -3.1}, "change_in_the_rigid_work_eV_per_guest": {"r2SCAN": -0.17, "PBEsol": -0.11, "RPBE": -0.1, "r2SCAN+rVV10": -0.18}, "change_in_the_peak_traction_percent": {"r2SCAN": -0.2, "PBEsol": 0.0, "RPBE": 0.4, "r2SCAN+rVV10": 0.0}, "agreement_on_the_traction's_change": "Every method is within 1.5 percentage points of zero.", "relaxed_work_of_separation_J_per_m2": {"with_guests": {"r2SCAN": 3.43, "PBEsol": 3.53, "RPBE": 2.79, "r2SCAN+rVV10": 3.91}, "clean": {"r2SCAN": 3.55, "PBEsol": 3.62, "RPBE": 2.88, "r2SCAN+rVV10": 4.03}}, "peak_traction_GPa": {"with_guests": {"r2SCAN": 27.9, "PBEsol": 27.0, "RPBE": 23.0, "r2SCAN+rVV10": 29.0}, "clean": {"r2SCAN": 28.0, "PBEsol": 27.0, "RPBE": 22.9, "r2SCAN+rVV10": 29.0}}, "cut": {"bonds_broken_in_the_cell": "16 Ni–Al of 2.48 Å, 8 Ni–Ni of 2.86 Å, 8 Al–Al of 2.86 Å", "outermost_atoms": "4 Ni + 4 Al on both faces", "gap_between_its_atomic_planes_ang": 2.02}, "perfect_crystal_r2SCAN": {"space_group": "Pm-3m (221)", "conventional_cell_to_which_the_indices_refer": {"a_ang": 2.86}, "atoms": [{"element": "Ni", "neighbours_ang": "8 Al at 2.477, 6 Ni at 2.860", "bader_charge_e": -1.86}, {"element": "Al", "neighbours_ang": "8 Ni at 2.477, 6 Al at 2.860", "bader_charge_e": 1.86}]}, "guest_in_the_crystal_r2SCAN": {"distance_from_the_cut's_middle_ang": 1.02, "neighbours_ang": "4 Al at 2.558, 4 Al at 2.568, 2 Ni at 2.790, 4 Ni at 2.844", "bader_charge_e": 0.01, "moment_muB": 1.81, "expansion_along_the_normal_ang": 0.07, "starts_on_the_coarser_mesh": [{"start": "one of the search's, from 6 μB on the guest", "ended": "as the one given"}, {"start": "one of the search's, from 2 μB on the guest", "energy_eV": 0.0}], "structure": {"cell_ang": [[5.721, -4.045, 0.0], [5.721, 4.045, 0.0], [0.0, -2.023, 14.225]], "atoms_ang": ["Ni 0.000 2.002 1.003", "Al -1.466 0.001 1.093", "Ni 0.000 4.050 3.014", "Al -1.425 2.026 3.062", "Ni 0.000 6.075 5.076", "Al -1.420 4.042 5.079", "Ni 0.000 8.083 7.117", "Al -1.434 6.069 7.101", "Ni 0.000 10.109 9.179", "Al -1.432 8.098 9.133", "Ni 0.000 12.157 11.190", "Al -1.430 10.114 11.171", "Al -1.468 12.063 13.209", "Ni 2.860 2.024 1.038", "Al 1.466 0.001 1.093", "Ni 2.857 4.043 3.072", "Al 1.425 2.026 3.062", "Ni 2.864 6.064 5.090", "Al 1.420 4.042 5.079", "Ni 2.864 8.095 7.103", "Al 1.434 6.069 7.101", "Ni 2.857 10.116 9.120", "Al 1.432 8.098 9.133", "Ni 2.860 12.135 11.154", "Al 1.430 10.114 11.171", "Ni 2.790 14.158 13.209", "Al 1.468 12.063 13.209", "Ni 5.721 2.043 1.004", "Al 4.291 -0.001 1.022", "Ni 5.721 4.038 3.090", "Al 4.289 2.015 3.060", "Ni 5.721 6.054 5.095", "Al 4.286 4.044 5.092", "Ni 5.721 8.104 7.098", "Al 4.301 6.071 7.114", "Ni 5.721 10.121 9.103", "Al 4.296 8.087 9.131", "Ni 5.721 12.115 11.188", "Al 4.255 10.112 11.100", "Ni 5.721 14.158 13.209", "Al 4.253 12.208 13.209", "Ni 8.581 2.024 1.038", "Al 7.151 -0.001 1.022", "Ni 8.585 4.043 3.072", "Al 7.152 2.015 3.060", "Ni 8.578 6.064 5.090", "Al 7.155 4.044 5.092", "Ni 8.578 8.095 7.103", "Al 7.141 6.071 7.114", "Ni 8.585 10.116 9.120", "Al 7.146 8.087 9.131", "Ni 8.581 12.135 11.154", "Al 7.186 10.112 11.100", "Ni 8.651 14.158 13.209", "Al 7.189 12.208 13.209", "V 0.000 14.158 13.209"]}}, "guest_on_a_face_r2SCAN": {"face": "upper", "height_over_the_host's_outermost_atom_ang": 0.12, "neighbours_ang": "4 Al at 2.618, 2 Al at 2.647, 2 Ni at 2.761, 2 Ni at 2.998", "bader_charge_e": 0.29, "moment_muB": 2.14, "work_function_eV": {"upper_face": 4.71, "lower_face": 4.85}, "moment_muB_per_cell": 3.25, "starts_on_the_coarser_mesh": [{"start": "one of the search's, from 6 μB on the guest", "ended": "as the one given"}, {"start": "one of the search's, from 2 μB on the guest", "energy_eV": 0.0}], "structure": {"cell_ang": [[5.721, -4.045, 0.0], [5.721, 4.045, 0.0], [0.0, 0.0, 24.6]], "atoms_ang": ["Ni 0.000 2.023 6.358", "Al -1.432 0.001 6.172", "Ni 0.000 4.049 8.293", "Al -1.430 2.023 8.262", "Ni 0.000 6.069 10.271", "Al -1.430 4.046 10.300", "Ni 0.000 8.091 12.318", "Al -1.431 6.069 12.318", "Ni 0.000 10.114 14.387", "Al -1.425 8.096 14.340", "Ni 0.000 12.134 16.386", "Al -1.448 10.114 16.385", "Al -1.502 12.018 18.479", "Ni 2.857 2.023 6.358", "Al 1.431 0.001 6.172", "Ni 2.860 4.046 8.294", "Al 1.429 2.023 8.262", "Ni 2.858 6.069 10.271", "Al 1.430 4.046 10.300", "Ni 2.860 8.091 12.318", "Al 1.430 6.069 12.318", "Ni 2.871 10.114 14.360", "Al 1.425 8.096 14.340", "Ni 2.860 12.137 16.333", "Al 1.448 10.114 16.385", "Ni 2.745 14.159 18.300", "Al 1.501 12.018 18.479", "Ni 5.721 2.023 6.357", "Al 4.289 0.001 6.172", "Ni 5.721 4.043 8.293", "Al 4.289 2.023 8.259", "Ni 5.721 6.069 10.274", "Al 4.291 4.046 10.300", "Ni 5.721 8.091 12.318", "Al 4.290 6.069 12.318", "Ni 5.721 10.114 14.338", "Al 4.296 8.086 14.340", "Ni 5.721 12.139 16.386", "Al 4.306 10.114 16.359", "Ni 5.721 14.159 18.301", "Al 4.219 12.255 18.479", "Ni 8.584 2.023 6.358", "Al 7.152 0.001 6.172", "Ni 8.581 4.046 8.294", "Al 7.152 2.023 8.259", "Ni 8.584 6.069 10.271", "Al 7.151 4.046 10.300", "Ni 8.581 8.091 12.318", "Al 7.151 6.069 12.318", "Ni 8.570 10.114 14.360", "Al 7.146 8.086 14.340", "Ni 8.581 12.137 16.333", "Al 7.135 10.114 16.359", "Ni 8.696 14.159 18.300", "Al 7.222 12.255 18.479", "V 0.000 14.159 18.597"]}}, "clean_slab_r2SCAN": {"work_function_eV": 4.87, "largest_move_from_the_crystal's_sites_ang": 0.11}, "rigid_opening_with_guests_r2SCAN": {"columns": ["opening_ang", "energy_J_per_m2", "traction_GPa", "largest_moment_muB"], "rows": ["0 | 0.0 | -0.24 | 1.81", "0.25 | 0.314 | 21.8 | 1.86", "0.45 | 0.819 | 27.5 | 1.9", "0.53 | 1.041 | 27.9 | 1.92", "0.65 | 1.374 | 27.2 | 1.95", "0.9 | 2.012 | 23.1 | 2.0", "1.4 | 2.899 | 12.8 | 2.03", "2.2 | 3.445 | 3.44 | 2.04", "apart | 3.685 | – | 2.06"]}, "rigid_opening_clean_r2SCAN": {"columns": ["opening_ang", "energy_J_per_m2", "traction_GPa"], "rows": ["0 | 0.0 | 0.17", "0.25 | 0.322 | 21.9", "0.45 | 0.831 | 27.7", "0.52 | 1.025 | 28.0", "0.65 | 1.386 | 27.3", "0.9 | 2.027 | 23.4", "1.4 | 2.935 | 13.7", "2.2 | 3.5 | 3.41", "apart | 3.744 | –"]}, "run_times": ["r²SCAN relaxation of the crystal, in VASP (2 atoms): 230 s on 16 vCPUs (AMD EPYC).", "a search of cuts and their faces on the learned potential PET-MAD (14 atoms): 77 s on 16 vCPUs (AMD EPYC).", "r²SCAN relaxation of a slab, in VASP (14 atoms): 1,736 s on 16 vCPUs (AMD EPYC).", "r²SCAN trial of moments, in VASP (14 atoms): 523 s on 16 vCPUs (AMD EPYC).", "r²SCAN relaxation of a slab, from a shake, in VASP (14 atoms): 1,610 s on 16 vCPUs (AMD EPYC).", "a search of faces in a wider cell on the learned potential PET-MAD (56 atoms): 253 s on 16 vCPUs (Intel Xeon).", "r²SCAN relaxation of a slab, in VASP, 5 runs (56 atoms): 1,291 to 7,491 s each on 32 vCPUs (AMD EPYC).", "r²SCAN trial of moments, in VASP (56 atoms): 5,514 s on 32 vCPUs (Intel Xeon).", "r²SCAN relaxation of a slab, from a shake, in VASP (56 atoms): 6,139 s on 32 vCPUs (AMD EPYC).", "a search of a guest's sites on the learned potential PET-MAD (56 atoms): 66 s on 16 vCPUs (Intel Xeon).", "r²SCAN single point of the closed cell, in VASP, 3 runs (56 atoms): 1,421 to 10,306 s each on 32 vCPUs (AMD EPYC, Intel Xeon).", "r²SCAN single point of a slab, in VASP, 4 runs (56 atoms): 3,327 to 24,083 s each on 32 vCPUs (AMD EPYC).", "r²SCAN single point of a partly opened cut, in VASP, 14 runs (56 atoms): 2,170 to 10,158 s each on 32 vCPUs (AMD EPYC, Intel Xeon).", "PBEsol relaxation of the crystal, in VASP (2 atoms): 21 s on 16 vCPUs (AMD EPYC).", "PBEsol single point of the closed cell, in VASP, 2 runs (56 atoms): 3,093 to 4,979 s each on 32 vCPUs (AMD EPYC, Intel Xeon).", "PBEsol single point of a slab, in VASP, 4 runs (56 atoms): 1,531 to 8,147 s each on 32 vCPUs (AMD EPYC, Intel Xeon).", "PBEsol single point of a partly opened cut, in VASP, 2 runs (56 atoms): 1,914 to 4,456 s each on 32 vCPUs (AMD EPYC).", "RPBE relaxation of the crystal, in VASP (2 atoms): 35 s on 16 vCPUs (AMD EPYC).", "RPBE single point of the closed cell, in VASP, 2 runs (56 atoms): 1,835 to 6,034 s each on 32 vCPUs (AMD EPYC).", "RPBE single point of a slab, in VASP, 4 runs (56 atoms): 2,106 to 8,624 s each on 32 vCPUs (AMD EPYC).", "RPBE single point of a partly opened cut, in VASP, 2 runs (56 atoms): 2,249 to 4,738 s each on 32 vCPUs (AMD EPYC, Intel Xeon).", "r²SCAN+rVV10 single point of the closed cell, in VASP, 2 runs (56 atoms): 1,613 to 8,288 s each on 32 vCPUs (AMD EPYC).", "r²SCAN+rVV10 single point of a slab, in VASP, 4 runs (56 atoms): 2,456 to 9,123 s each on 32 vCPUs (AMD EPYC, Intel Xeon).", "r²SCAN+rVV10 single point of a partly opened cut, in VASP, 2 runs (56 atoms): 2,231 to 6,777 s each on 32 vCPUs (AMD EPYC).", "r²SCAN relaxation of the crystal with its guest, in VASP, 2 runs (56 atoms): 7,643 to 9,266 s each on 32 vCPUs (AMD EPYC)."]}